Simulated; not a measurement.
{"formula": "K3Os2P3", "space_group": "P2_1/m", "property": "Bader charges", "method": {"name": "r²SCAN, with Bader's analysis of the density", "program": "our DFT code", "known_error": "In our tests on over 100 crystals, our DFT code's and VASP's mean charges of an element differed by 0.01 e in the median, and by about 0.3 e at most, in perchlorates, where our DFT code's match a calculation with all the electrons."}, "notes": ["Sites are numbered by element in the order of the structure's list, and are given only where an element's atoms differ by 0.05 e or more.", "A Bader charge is not an oxidation state: in a salt it's usually smaller, and in an alloy it also counts how the atoms share the space.", "Our own script averages the atoms' charges, and gives any maximum of the density on a bond between two like atoms of a non-metal or metalloid to those atoms.", "Electrons between the atoms, as in an electride, count as an atom's unless the density has a maximum there.", "The values leave out spin–orbit coupling."], "values": {"mean_charges_e": {"K": 0.76, "Os": -0.13, "P": -0.67}, "charges_of_unlike_sites_e": {"P1": -0.4, "P2": -0.76, "P3": -0.86}, "mean_basin_volumes_Å3": {"K": 21.6, "Os": 20.5, "P": 28.1}}, "structure": {"cell": {"a": 7.219, "b": 5.711, "c": 9.748, "beta": 109.01}, "sites": [["K", "2e", 0.0372, 0.25, 0.1506], ["K", "2e", 0.3525, 0.25, 0.9387], ["K", "2e", 0.959, 0.25, 0.5886], ["Os", "4f", 0.4862, 0.5002, 0.3507], ["P", "2e", 0.3234, 0.25, 0.4658], ["P", "2e", 0.6638, 0.25, 0.2621], ["P", "2e", 0.716, 0.25, 0.8156]], "relaxed_in": "r²SCAN", "starting_structure": "a guess, made by putting other elements into another crystal's structure, and relaxing or resizing it with learned potentials"}, "ground_state": {"method": "r²SCAN", "program": "our DFT code", "energy_above_hull_meV_per_atom": 0, "magnetic_order": "none"}, "run_times": {"this_property": ["Our DFT code, r²SCAN single point with Bader charges (16 atoms, 240 k-points): 31 s on 16 vCPUs (Intel Xeon)."]}}